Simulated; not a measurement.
{"material": "amorphous Si₁₆As₁₃Se₇₁", "family": "chalcogenide glasses", "design": {"Ge": 0, "As": 13, "Sb": 0, "Si": 16, "Ga": 0, "chalcogens": {"Se": 100}}, "nominal_atomic_percent": {"Si": 16, "As": 13, "Se": 71.0}, "method": "One small cell of this glass, which a learned potential quenched from the melt. r²SCAN-D3 in the DFT code relaxed the atoms without spin, in a cell whose volume the potential had set, and HSE06 was run on the result. A gap lies between a cell's highest filled and lowest empty levels at Γ. The gap without tail states leaves about four orbitals per hundred atoms out of each band. The formation energy is from the elements' crystals, with no correction. The quench is many orders of magnitude faster than any real melt's, and the glass has no hydrogen or pores, so a deposited film may be denser or lighter. This composition may crystallise or unmix when it is really melted. In tests r²SCAN-D3 lowered the potential's resting cells by 20 to 75 meV/atom, so the potential's structures are approximate.", "check_against_measurements": "None of these values has been checked against measurements.", "atoms_in_the_cell": {"As": 10, "Se": 56, "Si": 13}, "shows_crystalline_order": false, "formation_energy_ev_per_atom": -0.202, "r2scan_gap_ev": 0.23, "r2scan_gap_without_tail_states_ev": 2.17, "hse06_gap_ev": 0.678, "hse06_gap_without_tail_states_ev": 2.761, "relaxation": {"converged": true, "steps": 22, "energy_change_ev": -1.776, "largest_force_left_ev_per_angstrom": 0.048}, "structure_from_the_learned_potential": {"cubic_cell_side_angstrom": 13.631, "positions_angstrom": {"As": [[3.953, 6.325, 12.507], [12.665, 7.859, 2.619], [6.44, 10.296, 6.207], [3.733, 1.26, 13.251], [3.099, 10.466, 13.102], [12.11, 11.638, 6.689], [7.621, 6.01, 6.409], [11.387, 1.753, 2.162], [11.892, 11.743, 2.992], [2.308, 7.897, 7.797]], "Se": [[10.787, 3.625, 9.083], [1.751, 8.981, 11.748], [10.788, 13.417, 5.636], [0.283, 3.39, 3.449], [3.427, 11.018, 9.142], [6.206, 11.327, 11.503], [8.745, 2.993, 12.166], [7.711, 6.824, 3.83], [6.413, 8.581, 7.942], [10.393, 8.377, 1.984], [4.456, 6.469, 10.137], [4.94, 13.2, 0.883], [7.595, 13.316, 3.884], [1.792, 5.276, 12.111], [8.042, 1.495, 8.688], [1.275, 5.739, 8.234], [10.218, 3.819, 2.611], [5.317, 13.07, 4.443], [6.779, 12.987, 13.064], [8.852, 3.968, 5.835], [2.589, 9.082, 1.413], [13.58, 12.07, 10.449], [12.282, 2.469, 0.044], [1.642, 0.055, 13.189], [5.304, 0.053, 6.708], [12.996, 2.784, 5.55], [5.315, 5.051, 5.828], [5.416, 4.393, 12.852], [9.84, 7.282, 7.337], [12.991, 5.991, 1.067], [8.298, 7.715, 10.905], [11.771, 8.503, 11.971], [3.514, 13.304, 9.83], [9.594, 0.426, 1.117], [12.688, 10.272, 4.735], [6.773, 12.156, 7.721], [6.551, 3.372, 2.655], [12.904, 10.918, 0.919], [4.107, 9.948, 2.96], [12.022, 6.462, 4.505], [9.659, 10.471, 9.256], [9.357, 10.807, 13.043], [4.258, 6.071, 2.379], [0.069, 13.381, 3.197], [3.074, 2.883, 9.648], [7.286, 5.129, 8.807], [8.203, 11.118, 3.302], [0.892, 2.089, 10.131], [3.034, 2.634, 1.492], [8.718, 10.162, 5.392], [2.877, 10.046, 4.986], [0.344, 9.232, 8.284], [0.464, 13.047, 6.824], [2.096, 7.874, 5.364], [5.317, 9.554, 12.767], [10.76, 0.295, 11.05]], "Si": [[9.779, 9.39, 11.288], [4.793, 4.083, 1.394], [6.006, 5.356, 3.697], [2.618, 5.121, 9.989], [11.143, 9.641, 0.232], [1.396, 10.375, 9.967], [10.352, 1.549, 12.911], [8.581, 8.493, 8.754], [1.527, 0.013, 10.917], [9.597, 2.074, 10.256], [12.235, 4.868, 2.903], [8.732, 3.59, 8.059], [12.918, 0.513, 5.218]]}}, "structure_relaxed_by_dft": {"cubic_cell_side_angstrom": 13.631, "positions_angstrom": {"As": [[3.467, 6.085, 12.395], [12.684, 7.83, 2.878], [6.24, 10.214, 6.291], [3.759, 1.582, 12.81], [3.411, 10.396, 13.263], [11.832, 11.751, 6.569], [7.556, 5.882, 6.394], [11.712, 1.719, 2.272], [12.172, 11.742, 2.941], [2.231, 7.971, 7.702]], "Se": [[10.794, 3.734, 9.14], [1.865, 8.927, 12.006], [11.035, 0.03, 5.28], [0.509, 3.564, 3.509], [3.46, 11.072, 9.867], [6.415, 11.533, 11.275], [9.134, 3.129, 12.484], [7.488, 6.827, 4.062], [6.304, 9.003, 8.402], [10.49, 8.427, 2.024], [4.162, 6.172, 10.098], [5.468, 0.356, 0.399], [7.322, 0.047, 3.962], [1.48, 4.78, 11.792], [7.934, 1.693, 9.1], [1.356, 5.729, 7.797], [10.363, 3.675, 2.748], [5.039, 0.011, 3.885], [7.156, 13.38, 12.556], [8.906, 3.963, 5.955], [3.525, 8.605, 1.269], [13.486, 11.962, 10.598], [12.692, 2.293, 0.139], [1.97, 13.581, 12.945], [4.358, 13.318, 6.206], [0.296, 2.532, 5.625], [5.244, 5.127, 6.067], [5.319, 4.608, 13.005], [9.419, 7.524, 7.096], [13.157, 5.951, 1.369], [8.454, 7.592, 10.939], [11.949, 8.397, 12.047], [3.187, 13.36, 9.359], [9.971, 0.349, 1.224], [12.429, 10.193, 4.823], [6.242, 12.475, 7.194], [6.509, 3.516, 2.674], [13.24, 10.638, 1.041], [4.258, 9.684, 3.234], [11.833, 6.429, 4.671], [9.948, 10.278, 9.297], [9.561, 10.724, 13.075], [3.786, 5.697, 2.802], [0.497, 13.175, 3.201], [2.322, 2.722, 8.822], [7.183, 5.173, 8.807], [7.923, 11.422, 3.512], [0.4, 1.927, 9.967], [2.968, 2.517, 1.254], [8.53, 10.26, 5.466], [2.3, 10.011, 4.479], [0.28, 9.109, 8.599], [0.349, 12.832, 6.956], [1.743, 7.89, 5.332], [5.725, 9.852, 12.754], [10.884, 0.425, 11.085]], "Si": [[9.953, 9.265, 11.359], [4.645, 4.049, 1.472], [5.777, 5.341, 3.866], [2.33, 4.886, 9.685], [11.351, 9.582, 0.283], [1.359, 10.284, 10.232], [10.673, 1.542, 13.071], [8.488, 8.562, 8.87], [1.401, 0.01, 10.768], [9.678, 2.248, 10.458], [12.259, 4.83, 3.141], [8.716, 3.649, 8.207], [13.302, 0.404, 5.167]]}}, "run_times": ["a learned potential's quench at 0.5 K/ps in LAMMPS, 4 melts to a run, 4 runs (400 atoms): 6,030 to 7,204 s each on 4 vCPUs (AMD EPYC).", "a learned potential's quench of 6 small cells in LAMMPS (80 atoms): 224 s on 4 vCPUs (AMD EPYC).", "r²SCAN-D3 relaxation, 6 runs (77 to 80 atoms): 104 to 556 s each on 16 vCPUs (AMD EPYC, Intel Xeon).", "r²SCAN-D3 single point, 6 runs (77 to 80 atoms): 7 to 31 s each on 16 vCPUs (AMD EPYC, Intel Xeon).", "HSE06 single point, 6 runs (77 to 80 atoms): 24 to 94 s each on 16 vCPUs (AMD EPYC, Intel Xeon)."]}